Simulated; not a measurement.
{"material": "Ni5Al3", "structure_type": "space group Cmmm", "space_group": "Cmmm (65)", "method": "Plane-wave PAW DFT, on a perfect, fully ordered crystal. r²SCAN, PBEsol and RPBE each relaxed it at 0 K within its space group, and searched its primitive cell for a lower electronic or magnetic state. Each keeps its own lattice. The main method is r²SCAN, whose lattice and moments any further method takes, with no such search. Spin–orbit coupling is left out unless it's named. The values are thermal means at 295 K over the interpolated bands' Fermi surface, of both spins. ρλ is the resistivity times the mean free path if every state has the same path, and at equal specularity and reflection a lower one usually means that walls and grain boundaries cost less. Its mean is that of the mean conductivity. The ballistic conductance is per area of the named plane. Sheets are counted in the double-zone scheme where the space group sticks bands together. A separate HSE06 run did search for a lower state, and the doubts give its result. These values have no lab check of their own.", "conventional_cell_by_method": {"r²SCAN": {"a_A": 6.5772, "b_A": 7.4016, "c_A": 3.7279}, "PBEsol": {"a_A": 6.5769, "b_A": 7.3931, "c_A": 3.7206}, "RPBE": {"a_A": 6.713, "b_A": 7.5512, "c_A": 3.7983}}, "primitive_cell_in_r²SCAN": {"vectors_A": [[3.2886, -3.7008, 0.0], [3.2886, 3.7008, 0.0], [0.0, 0.0, 3.7279]], "fractional_sites": [["Al", 0.5, 0.5, 0.0], ["Al", 0.779, 0.221, 0.5], ["Al", 0.221, 0.779, 0.5], ["Ni", 0.0, 0.0, 0.0], ["Ni", 0.0, 0.5, 0.0], ["Ni", 0.5, 0.0, 0.0], ["Ni", 0.2761, 0.2761, 0.5], ["Ni", 0.7239, 0.7239, 0.5]]}, "doubts": ["Some of these results are doubtful; see the notes after them."], "by_method": {"r²SCAN": {"rho_lambda_1e-16_ohm_m2": {"along a": 10.7, "along b": 18.4, "along c": 11.0, "mean": 12.6}, "ballistic_conductance_1e15_S_m2": {"(001)": 0.654, "(100)": 0.663, "(010)": 0.45, "(110)": 0.58, "(101)": 0.643, "(011)": 0.624, "(111)": 0.62, "mean over all planes": 0.597}, "area_of_both_spins_per_A2": 24.3, "mean_speed_1e5_m_s": 4.28, "states_per_eV_and_atom": 0.472}, "PBEsol": {"rho_lambda_1e-16_ohm_m2": {"along a": 11.0, "along b": 17.3, "along c": 10.8, "mean": 12.4}, "ballistic_conductance_1e15_S_m2": {"(001)": 0.662, "(100)": 0.657, "(010)": 0.469, "(110)": 0.585, "(101)": 0.648, "(011)": 0.634, "(111)": 0.627, "mean over all planes": 0.604}, "area_of_both_spins_per_A2": 24.6, "mean_speed_1e5_m_s": 4.14, "states_per_eV_and_atom": 0.5}, "RPBE": {"rho_lambda_1e-16_ohm_m2": {"along a": 11.6, "along b": 17.5, "along c": 11.3, "mean": 12.9}, "ballistic_conductance_1e15_S_m2": {"(001)": 0.637, "(100)": 0.623, "(010)": 0.458, "(110)": 0.562, "(101)": 0.622, "(011)": 0.611, "(111)": 0.602, "mean over all planes": 0.58}, "area_of_both_spins_per_A2": 23.6, "mean_speed_1e5_m_s": 3.92, "states_per_eV_and_atom": 0.547}, "r²SCAN with spin–orbit coupling": {"rho_lambda_1e-16_ohm_m2": {"along a": 10.7, "along b": 18.4, "along c": 11.0, "mean": 12.6}, "ballistic_conductance_1e15_S_m2": {"(001)": 0.651, "(100)": 0.663, "(010)": 0.45, "(110)": 0.58, "(101)": 0.641, "(011)": 0.622, "(111)": 0.618, "mean over all planes": 0.596}, "area_of_both_spins_per_A2": 24.3, "mean_speed_1e5_m_s": 4.25, "states_per_eV_and_atom": 0.474}, "LAK": {"rho_lambda_1e-16_ohm_m2": {"along a": 10.2, "along b": 20.3, "along c": 11.4, "mean": 12.8}, "ballistic_conductance_1e15_S_m2": {"(001)": 0.634, "(100)": 0.678, "(010)": 0.423, "(110)": 0.579, "(101)": 0.633, "(011)": 0.604, "(111)": 0.608, "mean over all planes": 0.588}, "area_of_both_spins_per_A2": 24.0, "mean_speed_1e5_m_s": 4.23, "states_per_eV_and_atom": 0.465}, "TASK": {"rho_lambda_1e-16_ohm_m2": {"along a": 11.0, "along b": 17.9, "along c": 10.9, "mean": 12.6}, "ballistic_conductance_1e15_S_m2": {"(001)": 0.657, "(100)": 0.654, "(010)": 0.458, "(110)": 0.578, "(101)": 0.642, "(011)": 0.628, "(111)": 0.62, "mean over all planes": 0.596}, "area_of_both_spins_per_A2": 24.3, "mean_speed_1e5_m_s": 4.5, "states_per_eV_and_atom": 0.45}, "HSE06": {"rho_lambda_1e-16_ohm_m2": {"along a": 10.1, "along b": 18.2, "along c": 12.4, "mean": 12.8}, "ballistic_conductance_1e15_S_m2": {"(001)": 0.597, "(100)": 0.682, "(010)": 0.445, "(110)": 0.592, "(101)": 0.607, "(011)": 0.582, "(111)": 0.589, "mean over all planes": 0.585}, "area_of_both_spins_per_A2": 23.8, "mean_speed_1e5_m_s": 6.03, "states_per_eV_and_atom": 0.319}}, "mean_rho_lambda": {"range_across_methods_as_percent_of_their_mean": 4.0, "over_copper's_in_the_same_functional": {"r²SCAN": 1.91, "PBEsol": 1.9, "RPBE": 1.87, "r²SCAN with spin–orbit coupling": 1.91, "LAK": 1.94, "TASK": 1.91, "HSE06": 1.95}}, "sheets_in_r²SCAN_at_0_K_with_at_least_1_percent_of_the_area": [{"copies": 1, "form": "open", "percent_of_the_area": 76.0, "mean_speed_1e5_m_s": 4.11}, {"copies": 1, "form": "open", "percent_of_the_area": 24.0, "mean_speed_1e5_m_s": 4.56}], "percent_of_the_projected_states_within_0.1_eV_of_the_Fermi_level_in_r²SCAN": {"Al s": 2, "Al p": 21, "Ni s": 4, "Ni p": 2, "Ni d": 71}, "notes_on_the_results": {"doubts": ["In HSE06 the program warned of a possible lower state, with a gap or unpaired spins, though true metals can get that warning too. A search of the primitive cell found one 7.9 meV an atom lower, with moments of up to 0.64 µB. All other HSE06 values here are of the higher state. In HSE06 the lower one's mean ρλ is 11.6e-16 Ω m², or 0.904 times the higher one's. Hybrids tend to overstate metals' magnetism, and no finer mesh was tried, so the real crystal may have no such state."]}, "run_times": ["r²SCAN relaxation of the crystal, with a search for lower electronic states, in the DFT code (8 atoms): 131 s on 16 vCPUs (AMD EPYC).", "PBEsol relaxation of the crystal, with a search for lower electronic states, in the DFT code (8 atoms): 70 s on 32 vCPUs (AMD EPYC).", "RPBE relaxation of the crystal, with a search for lower electronic states, in the DFT code (8 atoms): 68 s on 32 vCPUs (AMD EPYC).", "r²SCAN Fermi surface, in the DFT code (8 atoms): 35 s on 16 vCPUs (AMD EPYC).", "PBEsol Fermi surface, in the DFT code (8 atoms): 21 s on 16 vCPUs (AMD EPYC).", "RPBE Fermi surface, in the DFT code (8 atoms): 20 s on 16 vCPUs (AMD EPYC).", "r²SCAN with spin–orbit coupling Fermi surface, in the DFT code (8 atoms): 73 s on 16 vCPUs (AMD EPYC).", "LAK Fermi surface, in the DFT code (8 atoms): 25 s on 16 vCPUs (AMD EPYC).", "TASK Fermi surface, in the DFT code (8 atoms): 24 s on 16 vCPUs (AMD EPYC).", "HSE06 Fermi surface, in the DFT code (8 atoms): 50 s on 16 vCPUs (AMD EPYC).", "HSE06 Fermi surface after a search for lower electronic states, in the DFT code (8 atoms): 634 s on 16 vCPUs (AMD EPYC)."]}